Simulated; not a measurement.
{"series": "Adsorption of the methylaluminium chlorides on bare CoSi₂(111), ending in a Si–Co–Si trilayer", "what_changes": "the number of Cl", "about": "These values are gathered from the members' own records, and the series may have further members that aren't given here. A pair of members is compared in the methods that have both. The methods disagree on it if two put it in opposite orders, each by more than any stated margin, and it's otherwise too close to tell if one is within that margin. Signs are counted likewise. A percentage is null where the mean size is within the margin. Agreement between methods doesn't show that they're right.", "quantities": [{"quantity": "adsorption energy, in eV", "methods_and_checks": ["Plane-wave PAW DFT, with one adsorbate in a periodic slab's cell. A learned potential proposed the poses, r²SCAN+rVV10 relaxed the best, and the other functionals took its lowest structure, which they relaxed again on metals and left as it was elsewhere, so another form may be lower in them. Each value is for the lowest structure found in which the adsorbate stays whole, counted from the clean slab and the free adsorbate, and is negative for binding. A member that reacted in every start, or in effect in its lowest structure, is missing. Reactions weren't searched for and no barrier was calculated, so a member with no remark on a lower product may be only metastable too. Members can also differ in their cell, as each one's coverage shows, and unlike surfaces in their slab's thickness and in how fully they're ended."], "members": [{"member": "AlMe3", "note": "0.9 per nm²; C bonded to the surface's Co at 2.14 Å; counted from the monomer, though its vapour can be largely dimers; the search also met a lower product of a reaction, at -3.44 eV in r²SCAN+rVV10; its class is unchecked against measurements", "r²SCAN+rVV10": -0.83, "rev-vdW-DF2": -0.64, "vdW-DF2": 0.09}, {"member": "AlMe2Cl", "note": "0.9 per nm²; Cl bonded to the surface's Si at 2.21 Å; counted from the monomer, though its vapour can be largely dimers; the search also met a lower product of a reaction, at -2.32 eV in r²SCAN+rVV10; its class is unchecked against measurements", "r²SCAN+rVV10": -1.4, "rev-vdW-DF2": -1.17, "vdW-DF2": -0.4}, {"member": "AlMeCl2", "note": "0.9 per nm²; Al bonded to the surface's Co at 2.40 Å; counted from the monomer, though its vapour can be largely dimers; the search also met a lower product of a reaction, at -2.15 eV in r²SCAN+rVV10; its class is unchecked against measurements", "r²SCAN+rVV10": -1.74, "rev-vdW-DF2": -1.45, "vdW-DF2": -0.49}, {"member": "AlCl3", "note": "0.9 per nm²; Al bonded to the surface's Co at 2.36 Å; counted from the monomer, though its vapour can be largely dimers; its class is unchecked against measurements", "r²SCAN+rVV10": -1.81, "rev-vdW-DF2": -1.54, "vdW-DF2": -0.65}], "agreement": {"margin": 0.05, "all methods": {"on_each_member's_sign": {"agree": 3, "disagree": 1}, "on_each_pair's_order": {"agree": 6, "disagree": 0}}, "rev-vdW-DF2 against r²SCAN+rVV10": {"on_each_member's_sign": {"agree": 4, "disagree": 0}, "on_each_pair's_order": {"agree": 6, "disagree": 0}, "mean_difference": 0.245, "mean_absolute_difference_as_percent_of_the_mean_size": 17.0, "mean_absolute_difference_in_changes_between_members_as_percent_of_their_mean_size": 10.4}, "vdW-DF2 against r²SCAN+rVV10": {"on_each_member's_sign": {"agree": 3, "disagree": 1}, "on_each_pair's_order": {"agree": 6, "disagree": 0}, "mean_difference": 1.08, "mean_absolute_difference_as_percent_of_the_mean_size": 74.9, "mean_absolute_difference_in_changes_between_members_as_percent_of_their_mean_size": 35.1}}}]}